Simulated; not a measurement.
{"material": "P6₃/mmc SrCuAs(0001) on P6₃/mmc WSe₂(0001)", "family": "junctions of semiconductors and insulators", "design": {"substrate": "WSe2", "film": "SrCuAs", "fit": 1}, "method": "One abrupt interface between two stoichiometric slabs in vacuum, at 0 K, with the film strained to the substrate. Indices are on the axes of each space group's standard setting. Each crystal was relaxed beforehand in r²SCAN+rVV10 in VASP. The learned potential PET-MAD ranked its faces and endings, and with D3 chose the arrangement, and but for magnetic metals and some other magnets set the film's thinning and inner displacements and each slab's far face, which DFT holds as they are. r²SCAN+rVV10 in our DFT code (PAW, 480 eV, dipole correction) relaxed up to 6 Å on each side of the interface, and the same atoms of each slab alone, for up to three pairs of endings. The values are those of the pair with the highest work of separation less the cost of its two cuts, which is the potential's less what the bare slabs gain in DFT. Band edges are those of the unstrained bulk crystals in HSE06, plus any spin–orbit shift from r²SCAN in VASP, lined up by the atoms' potentials in each slab's middle, and followed to the interface along any field there.", "check_against_measurements": {"summary": "The valence offsets were compared with published measurements on 103 pairs, whatever face was measured, and the conduction offsets on 40, many of them derived from measured gaps. They were 0.91 and 0.93 eV off (root mean square). Half of the valence offsets were within 0.38 eV, but 19 missed by over 1 eV, and the worst by 3.9 eV. Sorted afterwards, those with a face that is said to be made neutral by a partly filled plane, or with a warning of a field, did no better than predicting no change, and those with a gap of over 6 eV were about 1.2 eV off. The work and the dipole are unchecked. About a fifth of the library was added after this comparison: most of its magnets, ordered alloys and semimetals, every crystal of over 24 atoms, and those with Pr, Nd or a noble gas.", "properties": {"valence offset": {"bar": "missed, with a mean error in a change of 0.92 eV, against a bar of 0.35 and 1.76 for predicting no change", "least_change_taken_as_resolved": "0.95 eV"}, "conduction offset": {"bar": "missed, with a mean error in a change of 0.70 eV, against a bar of 0.35 and 1.42 for predicting no change", "least_change_taken_as_resolved": "0.95 eV"}}}, "warnings": ["Nothing tests how far the two crystals would react in time, or whether this interface could be grown. Other faces, endings or oxygen contents can give very different values."], "caution": "Some of these results are doubtful; see the notes after them.", "substrate": {"formula": "WSe2", "space_group": "P6_3/mmc", "lattice_lengths_A": [3.299, 3.299, 13.083], "face": "(0001)", "cells_in_the_ending": 1, "outer_planes_before_relaxing": "Se, W at 1.7 Å", "on_the_relaxed_bare_face": "each element's outermost atom lies at a depth of 0.0 Å for Se and 1.7 Å for W", "hse06_gap_eV": 1.42, "r2scan_rvv10_gap_without_spin_orbit_coupling_eV": 1.12, "spin_orbit_coupling_included": true, "bare_ionisation_energy_eV": 5.12, "bare_electron_affinity_eV": 3.7}, "film": {"formula": "SrCuAs", "space_group": "P6_3/mmc", "lattice_lengths_A": [4.242, 4.242, 8.512], "face": "(0001)", "cells_in_the_ending": 2, "outer_planes_before_relaxing": "Sr, Cu₂As₂ at 2.1 Å", "on_the_relaxed_bare_face": "each element's outermost atom lies at a depth of 0.0 Å for Sr, 1.6 Å for As and 1.6 Å for Cu", "note": "The lattice lengths are the unstrained crystal's, and the bare levels the strained film's.", "hse06_gap_eV": 0.52, "r2scan_rvv10_gap_without_spin_orbit_coupling_eV": 0.11, "spin_orbit_coupling_included": true, "bare_ionisation_energy_eV": 1.49, "bare_electron_affinity_eV": 0.96}, "fit": "4 cells of SrCuAs(0001) on 7 of WSe₂(0001), with [2-1-10] along [5-4-10], in 66.0 Å² and 156 atoms; the film is strained by +2.9% and +2.9% in the plane and −1.8% along its normal", "values": {"valence_offset_eV": 1.39, "conduction_offset_eV": 0.5, "work_of_separation_J_per_m2": 0.6, "shortest_distance_across_A": 3.1, "interface_dipole_eV": -2.24, "alignment": "staggered (type II), with the lower conduction edge in WSe₂ and the higher valence edge in SrCuAs"}, "standard_errors": {"valence_offset_eV": 0.2, "conduction_offset_eV": 0.2, "interface_dipole_eV": 0.2}, "definitions": {"valence_offset_eV": "The film's valence edge less the substrate's.", "conduction_offset_eV": "The film's conduction edge less the substrate's.", "work_of_separation_J_per_m2": "The energy to part the interface into two relaxed slabs, with the film still strained.", "shortest_distance_across_A": "The shortest distance between an atom of the substrate and one of the film.", "interface_dipole_eV": "How far joining raises the film's levels against the substrate's, from where a common vacuum level puts them.", "standard_errors": "Rough allowances for tied endings, a field in a slab, charge in r²SCAN's bands or a semimetal's gap on the k-mesh. They aren't statistical, and leave out the method's own error."}, "search": ["the learned potential PET-MAD, with D3's dispersion, relaxed 32 placings, and has a work of separation of 0.86 J/m² for this one", "WSe₂ ends, before relaxing and in one cell of its face, in Se, W at 1.7 Å", "SrCuAs(0001) is made neutral by a partly filled outer plane, and ends, before relaxing and in 2 cells of its face, in Sr, Cu₂As₂ at 2.1 Å"], "other_endings": [], "bonding": "shortest distance across 3.10 Å (Sr–Se, the film's atom first); contacts within 1.17 times their covalent radii and 0.7 Å of both atoms' shortest: Sr–Se 9.1 per nm² at 3.10–3.42 Å", "structure": {"cell_A": [[-1.65, 8.572, 0.0], [-6.599, -5.715, 0.0], [0.0, 0.0, 64.0]], "symbols": "Se W Se Se W Se Se W Se Se W Se Se W Se Se W Se Se W Se Se W Se Se W Se Se W Se Se W Se Se W Se Se W Se Se W Se Se W Se Se W Se Se W Se Se W Se Se W Se Se W Se Se W Se Se W Se Se W Se Se W Se Se W Se Se W Se Se W Se Se W Se Sr Cu As Cu As Sr Sr Cu As Cu As Sr Sr Cu As Cu As Sr Sr Cu As Cu As Sr Sr Cu As Cu As Sr Sr Cu As Cu As Sr Sr Cu As Cu As Sr Sr Cu As Cu As Sr Sr Cu As Cu As Sr Sr Cu As Cu As Sr Sr Cu As Cu As Sr Sr Cu As Cu As Sr", "substrate_atoms": 84, "positions_from_the_learned_potential_A": [[-3.29, -1.91, 6.96], [-4.95, -0.96, 8.62], [-3.3, -1.91, 10.28], [-4.95, -0.95, 13.6], [-3.3, -1.9, 15.26], [-4.95, -0.95, 16.93], [-3.3, -1.9, 20.14], [-4.95, -0.95, 21.81], [-3.3, -1.9, 23.47], [-4.93, -0.98, 26.79], [-3.27, -1.92, 28.46], [-4.96, -0.96, 30.08], [-4.94, 0.95, 6.96], [-6.59, 1.9, 8.62], [-4.95, 0.95, 10.28], [-6.6, 1.9, 13.6], [-4.95, 0.95, 15.26], [-6.6, 1.9, 16.93], [-4.95, 0.95, 20.14], [-6.6, 1.9, 21.81], [-4.95, 0.95, 23.47], [-6.58, 1.89, 26.79], [-4.93, 0.94, 28.44], [-6.57, 1.89, 30.12], [-1.64, 0.95, 6.96], [-3.3, 1.9, 8.62], [-1.65, 0.95, 10.28], [-3.3, 1.9, 13.6], [-1.65, 0.95, 15.26], [-3.3, 1.9, 16.93], [-1.65, 0.95, 20.14], [-3.3, 1.9, 21.81], [-1.65, 0.95, 23.47], [-3.26, 1.88, 26.79], [-1.59, 0.93, 28.45], [-3.24, 1.87, 30.07], [-3.29, 3.8, 6.96], [-4.95, 4.76, 8.62], [-3.3, 3.8, 10.28], [-4.95, 4.76, 13.6], [-3.3, 3.81, 15.26], [-4.95, 4.76, 16.93], [-3.3, 3.81, 20.14], [-4.95, 4.76, 21.81], [-3.3, 3.81, 23.47], [-4.92, 4.74, 26.8], [-3.26, 3.8, 28.45], [-4.92, 4.73, 30.12], [-6.59, 3.8, 6.96], [-6.59, -3.82, 8.62], [-6.59, 3.8, 10.28], [-6.6, -3.81, 13.6], [-6.6, 3.81, 15.26], [-6.6, -3.81, 16.93], [-6.6, 3.81, 20.14], [-6.6, -3.81, 21.81], [-6.6, 3.81, 23.47], [-6.56, -3.83, 26.78], [-6.59, 3.79, 28.46], [-6.57, -3.83, 30.13], [-6.59, -1.91, 6.96], [-1.65, 4.76, 8.62], [-6.59, -1.91, 10.28], [-1.65, 4.76, 13.6], [-6.6, -1.9, 15.26], [-1.65, 4.76, 16.93], [-6.6, -1.9, 20.14], [-1.65, 4.76, 21.81], [-6.6, -1.9, 23.47], [-1.62, 4.75, 26.78], [-6.59, -1.94, 28.45], [-1.62, 4.74, 30.13], [-1.64, 6.66, 6.96], [-1.65, -0.96, 8.62], [-1.65, 6.66, 10.28], [-1.65, -0.95, 13.6], [-1.65, 6.67, 15.26], [-1.65, -0.95, 16.93], [-1.65, 6.67, 20.14], [-1.65, -0.95, 21.81], [-1.65, 6.67, 23.47], [-1.62, -0.98, 26.79], [-1.62, 6.64, 28.46], [-1.61, -0.97, 30.12], [-0.45, 1.14, 57.04], [-5.24, 0.21, 55.43], [-6.95, 2.11, 55.45], [-2.13, 3.04, 55.28], [-3.69, 4.96, 55.3], [-0.38, 1.15, 53.25], [-4.53, 2.57, 53.31], [-6.99, 2.1, 51.21], [-5.34, 0.19, 51.21], [-3.69, 4.96, 51.21], [-2.04, 3.05, 51.21], [-0.39, 1.15, 49.12], [-4.51, 2.58, 49.12], [-5.34, 0.19, 47.03], [-6.99, 2.1, 47.03], [-2.04, 3.05, 47.03], [-3.69, 4.96, 47.03], [-0.39, 1.15, 44.94], [-4.51, 2.58, 44.94], [-6.99, 2.1, 42.86], [-5.34, 0.19, 42.86], [-3.69, 4.96, 42.86], [-2.04, 3.05, 42.86], [-0.39, 1.15, 40.77], [-4.51, 2.58, 40.77], [-5.34, 0.19, 38.68], [-6.99, 2.1, 38.68], [-2.04, 3.05, 38.68], [-3.69, 4.96, 38.68], [-0.38, 1.16, 36.52], [-4.53, 2.57, 36.58], [-7.08, 2.08, 34.47], [-5.34, 0.18, 34.47], [-3.62, 4.96, 34.6], [-2.06, 3.05, 34.54], [-4.58, 2.61, 32.69], [-1.28, 5.43, 57.04], [-6.07, 4.5, 55.43], [-6.13, -2.18, 55.45], [-2.95, 7.32, 55.28], [-2.86, 0.67, 55.3], [-1.2, 5.44, 53.25], [-3.71, -1.71, 53.31], [-6.16, -2.19, 51.21], [-6.16, 4.48, 51.21], [-2.86, 0.67, 51.21], [-2.86, 7.34, 51.21], [-1.21, 5.43, 49.12], [-3.69, -1.71, 49.12], [-6.16, 4.48, 47.03], [-6.16, -2.19, 47.03], [-2.86, 7.34, 47.03], [-2.86, 0.67, 47.03], [-1.21, 5.43, 44.94], [-3.69, -1.71, 44.94], [-6.16, -2.19, 42.86], [-6.16, 4.48, 42.86], [-2.86, 0.67, 42.86], [-2.86, 7.34, 42.86], [-1.21, 5.43, 40.77], [-3.69, -1.71, 40.77], [-6.16, 4.48, 38.68], [-6.16, -2.19, 38.68], [-2.86, 7.34, 38.68], [-2.86, 0.67, 38.68], [-1.19, 5.43, 36.52], [-3.71, -1.71, 36.58], [-6.24, -2.19, 34.42], [-6.18, 4.5, 34.51], [-2.81, 0.69, 34.56], [-2.88, 7.34, 34.63], [-3.55, -1.74, 32.67]], "relaxed_positions_A": [[-3.29, -1.91, 6.96], [-4.95, -0.96, 8.62], [-3.3, -1.91, 10.28], [-4.95, -0.95, 13.6], [-3.3, -1.9, 15.26], [-4.95, -0.95, 16.93], [-3.3, -1.9, 20.14], [-4.95, -0.95, 21.81], [-3.3, -1.9, 23.47], [-4.93, -0.97, 26.73], [-3.27, -1.92, 28.4], [-4.96, -0.95, 30.03], [-4.94, 0.95, 6.96], [-6.59, 1.9, 8.62], [-4.95, 0.95, 10.28], [-6.6, 1.9, 13.6], [-4.95, 0.95, 15.26], [-6.6, 1.9, 16.93], [-4.95, 0.95, 20.14], [-6.6, 1.9, 21.81], [-4.95, 0.95, 23.47], [-6.59, 1.9, 26.72], [-4.94, 0.96, 28.38], [-6.59, 1.9, 30.07], [-1.64, 0.95, 6.96], [-3.3, 1.9, 8.62], [-1.65, 0.95, 10.28], [-3.3, 1.9, 13.6], [-1.65, 0.95, 15.26], [-3.3, 1.9, 16.93], [-1.65, 0.95, 20.14], [-3.3, 1.9, 21.81], [-1.65, 0.95, 23.47], [-3.26, 1.9, 26.73], [-1.6, 0.92, 28.39], [-3.25, 1.88, 30.02], [-3.29, 3.8, 6.96], [-4.95, 4.76, 8.62], [-3.3, 3.8, 10.28], [-4.95, 4.76, 13.6], [-3.3, 3.81, 15.26], [-4.95, 4.76, 16.93], [-3.3, 3.81, 20.14], [-4.95, 4.76, 21.81], [-3.3, 3.81, 23.47], [-4.93, 4.75, 26.72], [-3.27, 3.82, 28.39], [-4.94, 4.74, 30.08], [-6.59, 3.8, 6.96], [-6.59, -3.82, 8.62], [-6.59, 3.8, 10.28], [-6.6, -3.81, 13.6], [-6.6, 3.81, 15.26], [-6.6, -3.81, 16.93], [-6.6, 3.81, 20.14], [-6.6, -3.81, 21.81], [-6.6, 3.81, 23.47], [-6.57, -3.83, 26.71], [-6.59, 3.8, 28.4], [-6.58, -3.83, 30.09], [-6.59, -1.91, 6.96], [-1.65, 4.76, 8.62], [-6.59, -1.91, 10.28], [-1.65, 4.76, 13.6], [-6.6, -1.9, 15.26], [-1.65, 4.76, 16.93], [-6.6, -1.9, 20.14], [-1.65, 4.76, 21.81], [-6.6, -1.9, 23.47], [-1.63, 4.76, 26.72], [-6.6, -1.94, 28.39], [-1.63, 4.75, 30.08], [-1.64, 6.66, 6.96], [-1.65, -0.96, 8.62], [-1.65, 6.66, 10.28], [-1.65, -0.95, 13.6], [-1.65, 6.67, 15.26], [-1.65, -0.95, 16.93], [-1.65, 6.67, 20.14], [-1.65, -0.95, 21.81], [-1.65, 6.67, 23.47], [-1.63, -0.98, 26.72], [-1.64, 6.65, 28.41], [-1.62, -0.97, 30.08], [-0.46, 1.14, 57.09], [-5.25, 0.21, 55.48], [-6.96, 2.11, 55.49], [-2.14, 3.04, 55.32], [-3.7, 4.96, 55.35], [-0.39, 1.15, 53.3], [-4.54, 2.58, 53.36], [-7.0, 2.1, 51.26], [-5.35, 0.2, 51.26], [-3.7, 4.96, 51.26], [-2.05, 3.05, 51.26], [-0.4, 1.15, 49.17], [-4.52, 2.58, 49.17], [-5.35, 0.2, 47.08], [-7.0, 2.1, 47.08], [-2.05, 3.05, 47.08], [-3.7, 4.96, 47.08], [-0.4, 1.15, 44.99], [-4.52, 2.58, 44.99], [-7.0, 2.1, 42.9], [-5.35, 0.2, 42.9], [-3.7, 4.96, 42.9], [-2.05, 3.05, 42.9], [-0.4, 1.15, 40.81], [-4.52, 2.58, 40.81], [-5.35, 0.2, 38.72], [-7.0, 2.1, 38.72], [-2.05, 3.05, 38.72], [-3.7, 4.96, 38.72], [-0.39, 1.16, 36.58], [-4.54, 2.56, 36.64], [-7.08, 2.12, 34.46], [-5.35, 0.17, 34.48], [-3.61, 4.97, 34.59], [-2.06, 3.03, 34.55], [-4.56, 2.6, 32.73], [-1.28, 5.43, 57.09], [-6.08, 4.5, 55.48], [-6.14, -2.17, 55.49], [-2.96, 7.32, 55.32], [-2.87, 0.68, 55.35], [-1.21, 5.44, 53.3], [-3.72, -1.71, 53.36], [-6.17, -2.18, 51.26], [-6.17, 4.48, 51.26], [-2.87, 0.67, 51.26], [-2.87, 7.34, 51.26], [-1.22, 5.44, 49.17], [-3.7, -1.71, 49.17], [-6.17, 4.48, 47.08], [-6.17, -2.18, 47.08], [-2.87, 7.34, 47.08], [-2.87, 0.67, 47.08], [-1.22, 5.44, 44.99], [-3.7, -1.71, 44.99], [-6.17, -2.18, 42.9], [-6.17, 4.48, 42.9], [-2.87, 0.67, 42.9], [-2.87, 7.34, 42.9], [-1.22, 5.44, 40.81], [-3.7, -1.71, 40.81], [-6.17, 4.48, 38.72], [-6.17, -2.18, 38.72], [-2.87, 7.34, 38.72], [-2.87, 0.67, 38.72], [-1.2, 5.43, 36.58], [-3.71, -1.72, 36.64], [-6.24, -2.16, 34.42], [-6.2, 4.48, 34.52], [-2.81, 0.69, 34.55], [-2.88, 7.32, 34.61], [-3.57, -1.74, 32.7]], "largest_force_eV_per_A": 0.06}, "notes_on_the_results": {"warnings": ["In the slab of SrCuAs, the elements' potentials have shifted from the bulk's by amounts that differ by 0.26 eV, and their mean places its edges.", "Alone, the slab of SrCuAs has states deep in its gap, as a face that isn't fully reconstructed does. Its bare levels, the dipole and the work may therefore be far from a real surface's, and so may the line-up where the crystals hardly bond.", "In r²SCAN's narrower gaps the two crystals' bands overlap, so charge that passes between them may make the offsets too small."]}, "run_times": ["structure search with the learned potential PET-MAD and D3 (156 atoms): 129 s on 16 vCPUs (AMD EPYC).", "r²SCAN+rVV10 potentials and edges of a bulk crystal in our DFT code, 2 runs (6 atoms): 6 to 8 s each on 16 vCPUs (AMD EPYC).", "HSE06 band edges of a bulk crystal in our DFT code, 2 runs (6 atoms): 10 to 15 s each on 16 vCPUs (AMD EPYC).", "r²SCAN+rVV10 relaxation of a slab in our DFT code, 3 runs (72 to 156 atoms): 36 to 501 s each on 16 vCPUs (AMD EPYC).", "r²SCAN+rVV10 single point of a slab in our DFT code (156 atoms): 1,432 s on 60 vCPUs (AMD EPYC).", "r²SCAN+rVV10 single point of a slab in our DFT code (84 atoms): 111 s on 16 vCPUs (AMD EPYC).", "r²SCAN+rVV10 single point of a slab in our DFT code (72 atoms): 568 s on 16 vCPUs (AMD EPYC)."]}